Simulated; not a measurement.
{"material": "Cmcm ZrSi₂(010) on R-3c Fe₂O₃(01-12)", "family": "metals on semiconductors and insulators", "design": {"substrate": "Fe2O3", "film": "ZrSi2", "fit": 1}, "method": "One abrupt interface between two stoichiometric slabs in vacuum, at 0 K, with the film strained to the substrate. Indices are on the axes of each space group's standard setting. Each crystal was relaxed beforehand in r²SCAN+rVV10 in VASP. The learned potential PET-MAD ranked its faces and endings, and with D3 chose the arrangement, and but for magnetic metals and some other magnets set the film's thinning and inner displacements and each slab's far face, which DFT holds as they are. r²SCAN+rVV10 in our DFT code (PAW, 480 eV, dipole correction) relaxed up to 6 Å on each side of the interface, and the same atoms of each slab alone, for up to three pairs of endings. The values are those of the pair with the highest work of separation less the cost of its two cuts, which is the potential's less what the bare slabs gain in DFT. Band edges are those of the unstrained bulk crystals in HSE06, plus any spin–orbit shift from r²SCAN in VASP, lined up by the atoms' potentials in each slab's middle, and followed to the interface along any field there.", "check_against_measurements": {"summary": "The barriers were compared with published measurements on 249 pairs, whatever face was measured and with a pair's two barriers related by its measured gap, and were 0.45 eV off for electrons and 0.53 for holes (root mean square), with the largest misses on wide gaps. Their differences between two substrates under one metal beat predicting none, though for electrons only narrowly without the gaps of over 5 eV, but those between two metals on one substrate didn't: they were 0.44 eV off against 0.38, though 70% of those measured at 0.2 eV or more had the right sign. The works were compared with those of 62 pairs, mostly from liquid drops on ceramics or glass and then raised by 28% (the median by which the solid metals' calculated surface energies exceed their liquids' measured surface tensions), and were 0.76 J/m² too high on average, most of all on nitrides, SiC and diamond, and their differences were worse than predicting none (1.04 against 0.54 J/m²). The dipole is unchecked. Where two metals' barriers were calculated to differ by 0.65 eV or more, the measured difference was typically a third of that, so a ranking of metals is the calculation's, and may not hold in real contacts. The 25 electron barriers that were calculated at 0.6 eV or less, with 1.5 eV or more for holes, were 0.5 eV too low on average. About a fifth of the library was added after this comparison: most of its magnets, ordered alloys and semimetals, every crystal of over 24 atoms, and those with Pr, Nd or a noble gas. Eleven electron barriers with those metals, seven of them Cr's, were then 0.77 eV off, or 0.43 without Cr on BN, which was 2.2 eV too low. Three more were stopped unfinished.", "properties": {"electron barrier": {"bar": "missed, with an error in a change of substrate of 0.63 eV, against a bar of 0.40 and 1.31 for predicting no change", "least_change_taken_as_resolved": "0.65 eV"}, "hole barrier": {"bar": "missed, with an error in a change of substrate of 0.80 eV, against a bar of 0.40 and 1.71 for predicting no change", "least_change_taken_as_resolved": "0.8 eV"}}, "failed": {"a barrier's change between two metals on one substrate": "an error of 0.44 eV, against a bar of 0.40 and 0.38 for predicting no change", "work of separation": "an error in a change of 1.04 J/m², against a bar of 0.45 and 0.54 for predicting no change"}}, "known_limit": "Against measurements of liquid metals on crystals with a gap, this method's works of separation did worse than predicting no change. They are those of ideal, clean faces, and can be many times the measured ones, above all on diamond, SiC and nitrides. Our DFT code often warns that a k-mesh, which is shifted off Γ, lacks the crystal's symmetry. For 107 bulk crystals with that warning, the HSE06 gaps were within 0.1 eV of VASP's. Its effect on the slabs is untested.", "warnings": ["HSE06 can miss a magnet's gap by over 1 eV. It makes those of iron(III)'s and chromium(III)'s oxides too wide, and those of manganese(II)'s compounds too narrow.", "Nothing tests how far the two crystals would react in time, or whether this interface could be grown. Other faces, endings or oxygen contents can give very different values."], "caution": "Some of these results are doubtful; see the notes after them.", "substrate": {"formula": "Fe2O3", "space_group": "R-3c", "lattice_lengths_A": [4.993, 4.993, 13.698], "face": "(01-12)", "cells_in_the_ending": 1, "outer_planes_before_relaxing": "O₂, Fe₂ at 0.4 Å, O₂ at 1.1 Å, Fe₂ at 1.9 Å", "on_the_relaxed_bare_face": "each element's outermost atom lies at a depth of 0.0 Å for O and 0.4 Å for Fe", "space_group_note": "The group is that without the spins. The cell was relaxed in a magnetic order of lower symmetry.", "hse06_gap_eV": 3.44, "r2scan_rvv10_gap_without_spin_orbit_coupling_eV": 1.54, "spin_orbit_coupling_included": false, "bare_ionisation_energy_eV": 6.96, "bare_electron_affinity_eV": 3.52}, "film": {"formula": "ZrSi2", "space_group": "Cmcm", "lattice_lengths_A": [3.682, 14.811, 3.664], "face": "(010)", "cells_in_the_ending": 1, "outer_planes_before_relaxing": "Zr, Si at 0.8 Å, Si at 2.3 Å", "on_the_relaxed_bare_face": "each element's outermost atom lies at a depth of 0.0 Å for Si and 0.7 Å for Zr", "note": "The lattice lengths are the unstrained crystal's, and the bare levels the strained film's.", "bare_work_function_eV": 4.44}, "fit": "2 cells of ZrSi₂(010) on 1 of Fe₂O₃(01-12), with [10-1] along [2-1-10], in 27.0 Å² and 84 atoms; the film is strained by +4.0% and −3.9% in the plane and +0.4% along its normal", "values": {"electron_barrier_eV": 1.15, "hole_barrier_eV": 2.29, "work_of_separation_J_per_m2": 3.03, "shortest_distance_across_A": 2.01, "interface_dipole_eV": -0.23}, "standard_errors": {}, "definitions": {"electron_barrier_eV": "The substrate's conduction edge less the Fermi level.", "hole_barrier_eV": "The Fermi level less the substrate's valence edge.", "work_of_separation_J_per_m2": "The energy to part the interface into two relaxed slabs, with the film still strained.", "shortest_distance_across_A": "The shortest distance between an atom of the substrate and one of the film.", "interface_dipole_eV": "How far joining raises the film's levels against the substrate's, from where a common vacuum level puts them."}, "search": ["the learned potential PET-MAD, with D3's dispersion, relaxed 30 placings of 3 pairs of endings, and has a work of separation of 2.72 J/m² for this one", "Fe₂O₃ ends, before relaxing and in one cell of its face, in O₂, Fe₂ at 0.4 Å, O₂ at 1.1 Å, Fe₂ at 1.9 Å", "ZrSi₂ ends, before relaxing and in one cell of its face, in Zr, Si at 0.8 Å, Si at 2.3 Å", "the potential has no spin, and was given Ga in place of Fe"], "other_endings": ["in the same DFT with ZrSi₂ ending in Si₂, Zr at 2.1 Å, Si at 2.9 Å, which ranks 0.85 J/m² behind: electron barrier 1.06 eV, hole barrier 2.38 eV, dipole +0.67 eV and work of separation 2.44 J/m², with a bare work function of 5.25 eV for ZrSi₂ and Si–O nearest across (its joined cell's furthest atom, of Si, moved 0.61 Å)", "in the same DFT with ZrSi₂ ending in Si, Zr at 0.8 Å, Si₂ at 2.9 Å, which ranks 0.85 J/m² behind: electron barrier 1.08 eV, hole barrier 2.36 eV, dipole −0.35 eV and work of separation 2.31 J/m², with a bare work function of 4.25 eV for ZrSi₂ and Si–O nearest across (its joined cell's furthest atom, of Si, moved 0.21 Å)"], "bonding": "shortest distance across 2.01 Å (Zr–O, the film's atom first); contacts within 1.17 times their covalent radii and 0.7 Å of both atoms' shortest: Zr–O 7.4 per nm² at 2.01–2.02 Å", "magnetism": ["bulk Fe₂O₃ is antiferromagnetic, with 3.9 µB on Fe, which came lowest from 10 collinear starts in VASP's r²SCAN before it was relaxed, by 102 meV for each magnetic atom; longer and non-collinear orders weren't tried, and the real crystal's may differ", "in our DFT code's spheres, which differ from VASP's, its magnetic atoms nearest the interface have 3.4 µB on Fe, against 3.5 µB on Fe at the bare face; inside the slab they have 3.7 µB on Fe", "Fe₂O₃'s cells are counted as magnetic ones, and its slab's moments needn't cancel", "with spins started as in the bulk, the joined cell has 0.1 µB, and its parts 0.0"], "moments_of_the_structures_atoms_bohr_magnetons": [0.17, -0.17, 3.57, -3.57, 0.0, -0.0, 3.7, -3.7, 0.07, -0.07, 0.01, -0.01, 3.65, -3.65, 0.0, -0.01, 3.69, -3.69, 0.0, -0.0, 0.0, -0.0, 3.69, -3.69, -0.0, 0.0, 3.69, -3.69, 0.0, 0.0, 0.0, 0.0, 3.69, -3.69, -0.0, 0.0, 3.69, -3.69, -0.0, 0.0, -0.0, 0.0, 3.69, -3.69, -0.0, -0.0, 3.68, -3.68, -0.01, 0.0, -0.01, 0.02, 3.67, -3.67, -0.01, 0.02, 3.38, -3.38, 0.07, -0.07, 0.01, 0.0, 0.01, 0.0, 0.0, 0.0, 0.0, -0.0, -0.0, -0.0, -0.01, -0.02, 0.01, 0.0, 0.01, -0.0, 0.0, -0.0, 0.0, -0.0, 0.01, -0.0, 0.01, 0.01], "structure": {"cell_A": [[4.993, 0.0, 0.0], [0.0, 5.4, 0.0], [0.0, 0.0, 48.0]], "symbols": "O O Fe Fe O O Fe Fe O O O O Fe Fe O O Fe Fe O O O O Fe Fe O O Fe Fe O O O O Fe Fe O O Fe Fe O O O O Fe Fe O O Fe Fe O O O O Fe Fe O O Fe Fe O O Si Si Zr Si Si Zr Si Si Zr Si Si Zr Si Si Zr Si Si Zr Si Si Zr Si Si Zr", "substrate_atoms": 60, "positions_from_the_learned_potential_A": [[0.75, 4.18, 6.57], [1.75, 1.48, 6.57], [2.33, 3.27, 6.99], [0.17, 0.57, 6.99], [4.03, 2.06, 7.54], [3.46, 4.76, 7.54], [4.95, 3.57, 8.34], [2.54, 0.88, 8.34], [1.71, 2.82, 8.78], [0.79, 0.13, 8.78], [3.27, 1.04, 10.13], [4.22, 3.74, 10.13], [0.0, 0.26, 10.5], [2.49, 2.96, 10.5], [1.53, 4.46, 11.23], [0.96, 1.76, 11.23], [2.5, 0.54, 12.0], [0.0, 3.24, 12.0], [4.23, 5.17, 12.35], [3.26, 2.47, 12.35], [0.77, 3.36, 13.76], [1.73, 0.66, 13.76], [2.5, 2.6, 14.11], [4.99, 5.3, 14.11], [4.03, 1.37, 14.88], [3.46, 4.07, 14.88], [0.0, 2.85, 15.65], [2.5, 0.15, 15.65], [1.73, 2.08, 16.0], [0.77, 4.78, 16.0], [3.26, 0.27, 17.41], [4.23, 2.97, 17.41], [4.99, 4.9, 17.76], [2.5, 2.2, 17.76], [1.53, 3.68, 18.54], [0.96, 0.98, 18.54], [2.5, 5.16, 19.31], [0.0, 2.46, 19.31], [4.23, 4.39, 19.66], [3.26, 1.69, 19.66], [0.77, 2.58, 21.07], [1.73, 5.28, 21.07], [2.5, 1.81, 21.42], [4.99, 4.51, 21.42], [4.01, 0.59, 22.2], [3.48, 3.3, 22.19], [0.0, 2.1, 22.88], [2.5, 4.79, 22.9], [1.73, 1.31, 23.26], [0.77, 4.02, 23.28], [3.22, 4.94, 24.72], [4.23, 2.26, 24.65], [4.97, 4.22, 24.99], [2.51, 1.44, 24.98], [1.55, 2.91, 25.79], [0.97, 0.28, 25.78], [2.48, 4.41, 26.66], [0.01, 1.81, 26.4], [4.34, 3.69, 26.86], [3.3, 1.05, 26.84], [1.67, 2.26, 41.43], [4.17, 2.49, 41.43], [0.36, 1.03, 39.26], [0.36, 3.73, 38.48], [1.61, 5.08, 36.95], [1.61, 2.38, 36.13], [2.86, 1.03, 33.99], [0.36, 1.02, 34.0], [4.1, 2.38, 31.87], [1.59, 2.38, 31.07], [0.36, 1.13, 29.43], [2.85, 1.01, 28.85], [4.17, 4.96, 41.43], [1.67, 5.19, 41.43], [2.86, 3.73, 39.26], [2.85, 1.03, 38.48], [4.1, 2.38, 36.95], [4.1, 5.08, 36.13], [0.36, 3.73, 33.99], [2.86, 3.72, 34.0], [1.62, 5.07, 31.86], [4.13, 5.09, 31.04], [2.84, 3.73, 29.55], [0.34, 3.84, 28.78]], "relaxed_positions_A": [[0.75, 4.18, 6.57], [1.75, 1.48, 6.57], [2.33, 3.27, 6.99], [0.17, 0.57, 6.99], [4.03, 2.06, 7.54], [3.46, 4.76, 7.54], [4.95, 3.57, 8.34], [2.54, 0.88, 8.34], [1.71, 2.82, 8.78], [0.79, 0.13, 8.78], [3.27, 1.04, 10.13], [4.22, 3.74, 10.13], [0.0, 0.26, 10.5], [2.49, 2.96, 10.5], [1.53, 4.46, 11.23], [0.96, 1.76, 11.23], [2.5, 0.54, 12.0], [0.0, 3.24, 12.0], [4.23, 5.17, 12.35], [3.26, 2.47, 12.35], [0.77, 3.36, 13.76], [1.73, 0.66, 13.76], [2.5, 2.6, 14.11], [4.99, 5.3, 14.11], [4.03, 1.37, 14.88], [3.46, 4.07, 14.88], [0.0, 2.85, 15.65], [2.5, 0.15, 15.65], [1.73, 2.08, 16.0], [0.77, 4.78, 16.0], [3.26, 0.27, 17.41], [4.23, 2.97, 17.41], [4.99, 4.9, 17.76], [2.5, 2.2, 17.76], [1.53, 3.68, 18.54], [0.96, 0.98, 18.54], [2.5, 5.16, 19.31], [0.0, 2.46, 19.31], [4.23, 4.39, 19.66], [3.26, 1.69, 19.66], [0.77, 2.58, 21.07], [1.73, 5.28, 21.07], [2.5, 1.81, 21.42], [4.99, 4.51, 21.42], [4.03, 0.59, 22.2], [3.46, 3.28, 22.2], [-0.0, 2.06, 22.98], [2.5, 4.76, 22.97], [1.72, 1.29, 23.33], [0.78, 3.99, 23.33], [3.28, 4.9, 24.73], [4.22, 2.19, 24.74], [5.0, 4.1, 25.08], [2.5, 1.41, 25.08], [1.55, 2.85, 25.94], [0.96, 0.15, 25.94], [2.51, 4.35, 26.63], [0.01, 1.65, 26.68], [4.29, 3.58, 26.99], [3.21, 0.88, 26.99], [1.34, 2.3, 41.59], [3.83, 2.53, 41.59], [0.03, 1.07, 39.42], [0.03, 3.77, 38.64], [1.27, 5.12, 37.11], [1.28, 2.42, 36.29], [2.53, 1.07, 34.15], [0.03, 1.07, 34.16], [3.77, 2.42, 32.01], [1.27, 2.42, 31.19], [0.05, 1.1, 29.62], [2.55, 1.07, 28.88], [3.84, 5.0, 41.59], [1.34, 5.23, 41.59], [2.53, 3.77, 39.42], [2.52, 1.07, 38.64], [3.77, 2.42, 37.11], [3.77, 5.12, 36.29], [0.03, 3.77, 34.15], [2.53, 3.77, 34.16], [1.28, 5.12, 32.01], [3.78, 5.13, 31.16], [2.51, 3.78, 29.65], [0.01, 3.77, 28.87]], "largest_force_eV_per_A": 0.071}, "notes_on_the_results": {"warnings": ["Alone, the slab of ZrSi₂ has rearranged, moving an atom of Si by 1.4 Å. Its bare levels are that slab's, and the work is measured against it."]}, "run_times": ["structure search with the learned potential PET-MAD and D3 (84 atoms): 245 s on 16 vCPUs (AMD EPYC).", "r²SCAN+rVV10 potentials and edges of a bulk crystal in our DFT code (10 atoms): 8 s on 16 vCPUs (AMD EPYC).", "HSE06 band edges of a bulk crystal in our DFT code (10 atoms): 16 s on 16 vCPUs (AMD EPYC).", "r²SCAN+rVV10 relaxation of a slab in our DFT code, 7 runs (24 to 84 atoms): 39 to 1,756 s each on 16 vCPUs (AMD EPYC, Intel Xeon).", "r²SCAN+rVV10 single point of a slab in our DFT code, 7 runs (24 to 84 atoms): 16 to 598 s each on 16 vCPUs (AMD EPYC, Intel Xeon)."]}